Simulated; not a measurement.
{"series": "Thermal ALD from Ru(acac)2(CO)2 and H2O", "what_changes": "the film or its face", "about": "These values are gathered from the members' own records, and the series may have further members that aren't given here. A pair of members is compared in the methods that have both. The methods disagree on it if two put it in opposite orders, each by more than any stated margin, and it's otherwise too close to tell if one is within that margin. Signs are counted likewise. A percentage is null where the mean size is within the margin. Agreement between methods doesn't show that they're right.", "quantities": [{"quantity": "the lowest temperature at which the film grows, limited or not, in K", "methods_and_checks": ["Our own mean-field simulations of thermal ALD on one face of the film, every 25 °C from 50 to 650 °C, with rate constants from plane-wave DFT: rev-vdW-DF2's structures and vibrations, and each functional's single points. Doses are 10 Pa of the precursor for 2 s and 100 Pa of each co-reactant for 10 s. optB88-vdW is close kin to rev-vdW-DF2, and RPBE has no dispersion, which can give a molecule a false barrier to landing. The model has only the film's own surface and buries free carbon only where a quantity says so, so it can miss the decomposition that ends a real window. It assumes that by-products never return, so that an uphill cycle can run, that a dose of Si or B limits itself, and that just one layer of a compound film can react in a cycle, and mixes freely. It also assumes that H and a co-reactant's own species don't crowd the precursor's, though in DFT's layers they do. Many windows rest on that, so a note gives rev-vdW-DF2's value with shared crowding where it differs. Each cycle has its own list of steps, whose choice can change a carbon-bearing precursor's growth hundreds of times, and decide whether there is any. A full layer can jam, since a step's products need their whole size in it, which can give a false lack of growth. Growth can be very sensitive to those sizes: making one residue 7% smaller cut one cycle's a hundredfold, and giving fragments that differ only in H their own sizes, in place of one, moved some onsets by over 200 K, in several functionals alike. Growth counts as the film's where it's near its composition, the precursor doesn't go on depositing with its residues, and no one foreign solid stays favoured, with over one atom a nm² of its foreign elements on the face, through all the doses (in unlimited growth, the precursor's) of the last cycle, or of most of the last ones where they swing. One usually is after some dose, so a real film may be impure. Growth doesn't count as self-limited where a longer dose of the precursor, or of a co-reactant with Al or Zn, was found to raise the deposit steeply, to several layers. All four functionals put every checked deposition from a halide, a carbonyl or RuO4 too far uphill, by about half of its enthalpy's mean size, so a lack of growth, or etching, may be false even where they agree. This model missed our pass mark against published processes (70% of each outcome right, and temperatures within 50 K, better than guessing their median and 75% in order). So did an earlier version, whose cases guided its changes. It ran at its own doses, on flat faces, and is fitted to no case, but wasn't built blind to any. Growth counted, self-limited or not, at any temperature that the paper tried, unless one foreign solid stayed favoured. The figures are rev-vdW-DF2's. Its new cases are too few for a pass. Of 6 processes that grew the metal, it grew it in 3, but all of those are just old cases with one more dose. In 6 that grew an oxide or a nitride, it grew no metal, but nothing else either. For 7 precursors, its temperatures of decomposition were a mean 219 K from the published ones (42% of the absolute temperature; +162 K with its sign), or 120 K (23%; +40 K) if their carbon can become graphite, against 85 K for guessing their median. Many of the published ones are only upper bounds, and one is disputed. On the old cases, which are no test of the changes, it grew the metal in 19 of the 24 that did (RPBE in 4, and rev-vdW-DF2 in 2 if every adsorbate crowds every other), and wrongly in 3 of the 11 that didn't. It was off by 78 K (16%; +58 K) in 18 lowest reported temperatures of growth, against 47 K for guessing, and by 267 K (50%; +255 K) in 8 of decomposition, or 126 K (24%; +37 K) with graphite, against 86 K. Temperatures outside 50 to 650 °C count as those ends, and without graphite 9 of the 15 precursors didn't decompose below 650 °C. Most of the processes that grew the metal burn the ligands of Ru, Rh or Ir, and none confirms the model's growth from a chloride, or of a silicide or an aluminide. The model also missed our pass mark on published processes for Co, Cu, Ni, Pt, W and four nitrides, with no silicide or aluminide among them. They were listed beforehand, but the model was then changed after runs on closely related cycles, and a few weren't calculated. In rev-vdW-DF2 it grew the metal in 13 of 15 that did (7 if every adsorbate crowds every other, and 4 in RPBE), though two of those were only a Cu precursor's own decomposition. The count stayed at 13 until more of nitrogen's steps were added, which made it 14, but that came after these results had been seen, so the gain is no test. It grew the metal in just 2 of 12 more that had been set aside as poorer tests. It grew a conducting nitride in 2 of 10 that did, and only from 450 °C. Of 28 that gave an oxide, another nitride or nothing, it wrongly grew the conductor in 11 (4 with that crowding), and nothing in 14. With O₂ or O₃ as the only co-reactant, all 12 processes of Co, Cu, Ni and W really gave oxides, but it gave the metal in 7. It was off by a mean 122 K (23% of the absolute temperature; +89 K with its sign) in 11 lowest reported temperatures of growth, most of all on the nitrides, against 79 K for guessing their median. In 11 temperatures of decomposition, many only bounds and none on Cu or Ni, it was off by 264 K (51%; +264 K), or 135 K (26%; +84 K) with graphite, against 66 K. Those figures count as 650 °C the 2 that didn't grow below that, and the 7 that didn't decompose (1 with graphite)."], "members": [{"member": "Ru(0001)", "note": "None up to 923 K in RPBE. With shared crowding, none. The cycles already deposit from 498 K in rev-vdW-DF2 (solid C), 523 K in r²SCAN+rVV10 (solid C) and 498 K in optB88-vdW (solid C), and only the favouring of that solid keeps this from counting. How much of it would form wasn't calculated. At 350 °C rev-vdW-DF2 favours solid C after Ru(acac)2(CO)2, by 0.90 eV an atom; and RuO2 after H2O, by 0.19 eV an atom. The model keeps such atoms on top, for another dose to remove, so a real film may be less pure, or that solid. The precursor's carbon has no sink in the model's main runs, so any that stays shuts the face, and limits the growth by assumption. A lack of deposition by the precursor alone, or a window's upper end, is therefore no sign that it's stable. In the other limit, if its carbon can also become graphite with no barrier, which may be too easy, the precursor alone first goes on depositing at 175 °C in rev-vdW-DF2. Only bare C atoms and chains become graphite, so any other fragments can jam the face, and delay that by over 100 K.", "rev-vdW-DF2": 548.0, "r²SCAN+rVV10": 573.0, "optB88-vdW": 573.0}, {"member": "Ru(10-11)", "note": "None up to 923 K in RPBE. With shared crowding, none. The cycles already deposit from 473 K in rev-vdW-DF2 (solid C), 498 K in r²SCAN+rVV10 (solid C) and 423 K in optB88-vdW (solid C), and only the favouring of that solid keeps this from counting. How much of it would form wasn't calculated. At 325 °C rev-vdW-DF2 favours solid C after Ru(acac)2(CO)2, by 0.63 eV an atom; and RuO2 after H2O, by 0.10 eV an atom. The model keeps such atoms on top, for another dose to remove, so a real film may be less pure, or that solid. As the precursor lands, a ligand already lets go of much of its hold on the metal, so its binding includes that, and its first barriers aren't those of the whole molecule. Whether a search finds such a form is partly chance, and can make similar precursors' binding differ by over 2 eV. The precursor's carbon has no sink in the model's main runs, so any that stays shuts the face, and limits the growth by assumption. A lack of deposition by the precursor alone, or a window's upper end, is therefore no sign that it's stable. In the other limit, if its carbon can also become graphite with no barrier, which may be too easy, the precursor alone first goes on depositing at 150 °C in rev-vdW-DF2. Only bare C atoms and chains become graphite, so any other fragments can jam the face, and delay that by over 100 K.", "rev-vdW-DF2": 523.0, "r²SCAN+rVV10": 548.0, "optB88-vdW": 498.0}, {"member": "Ru(10-15)", "note": "With shared crowding, 548 K. At 300 °C rev-vdW-DF2 favours solid C after Ru(acac)2(CO)2, by 0.56 eV an atom; and RuO2 after H2O, by 0.13 eV an atom. The model keeps such atoms on top, for another dose to remove, so a real film may be less pure, or that solid. In the model all sites are alike, and each fragment and top has the best place that was found, so on this face every site can act as the step's edge, and the terraces have no paths of their own. The precursor's carbon has no sink in the model's main runs, so any that stays shuts the face, and limits the growth by assumption. A lack of deposition by the precursor alone, or a window's upper end, is therefore no sign that it's stable. In the other limit, if its carbon can also become graphite with no barrier, which may be too easy, the precursor alone first goes on depositing at 250 °C in rev-vdW-DF2. Only bare C atoms and chains become graphite, so any other fragments can jam the face, and delay that by over 100 K. At 75 °C in r²SCAN+rVV10 the cycles don't settle, but swing, and their mean is given. Such swings need the model's uniform layer, and may not be real.", "rev-vdW-DF2": 473.0, "r²SCAN+rVV10": 498.0, "optB88-vdW": 498.0, "RPBE": 448.0}], "agreement": {"margin": 25.0, "all methods but RPBE": {"on_each_member's_sign": {"agree": 3, "disagree": 0}, "on_each_pair's_order": {"agree": 1, "disagree": 0, "too_close_to_tell": 2}}, "all methods": {"on_each_member's_sign": {"agree": 3, "disagree": 0}, "on_each_pair's_order": {"agree": 1, "disagree": 0, "too_close_to_tell": 2}}, "r²SCAN+rVV10 against rev-vdW-DF2": {"on_each_member's_sign": {"agree": 3, "disagree": 0}, "on_each_pair's_order": {"agree": 2, "disagree": 0, "too_close_to_tell": 1}, "mean_difference": 25.0, "mean_absolute_difference_as_percent_of_the_mean_size": 4.9, "mean_absolute_difference_in_changes_between_members_as_percent_of_their_mean_size": 0.0}, "optB88-vdW against rev-vdW-DF2": {"on_each_member's_sign": {"agree": 3, "disagree": 0}, "on_each_pair's_order": {"agree": 1, "disagree": 0, "too_close_to_tell": 2}, "mean_difference": 8.33, "mean_absolute_difference_as_percent_of_the_mean_size": 4.9, "mean_absolute_difference_in_changes_between_members_as_percent_of_their_mean_size": 66.7}}}, {"quantity": "the lowest temperature at which one dose of the precursor by itself leaves a C atom a nm² in broken ligands, in K", "methods_and_checks": ["Our own mean-field simulations of thermal ALD on one face of the film, every 25 °C from 50 to 650 °C, with rate constants from plane-wave DFT: rev-vdW-DF2's structures and vibrations, and each functional's single points. Doses are 10 Pa of the precursor for 2 s and 100 Pa of each co-reactant for 10 s. optB88-vdW is close kin to rev-vdW-DF2, and RPBE has no dispersion, which can give a molecule a false barrier to landing. The model has only the film's own surface and buries free carbon only where a quantity says so, so it can miss the decomposition that ends a real window. It assumes that by-products never return, so that an uphill cycle can run, that a dose of Si or B limits itself, and that just one layer of a compound film can react in a cycle, and mixes freely. It also assumes that H and a co-reactant's own species don't crowd the precursor's, though in DFT's layers they do. Many windows rest on that, so a note gives rev-vdW-DF2's value with shared crowding where it differs. Each cycle has its own list of steps, whose choice can change a carbon-bearing precursor's growth hundreds of times, and decide whether there is any. A full layer can jam, since a step's products need their whole size in it, which can give a false lack of growth. Growth can be very sensitive to those sizes: making one residue 7% smaller cut one cycle's a hundredfold, and giving fragments that differ only in H their own sizes, in place of one, moved some onsets by over 200 K, in several functionals alike. Growth counts as the film's where it's near its composition, the precursor doesn't go on depositing with its residues, and no one foreign solid stays favoured, with over one atom a nm² of its foreign elements on the face, through all the doses (in unlimited growth, the precursor's) of the last cycle, or of most of the last ones where they swing. One usually is after some dose, so a real film may be impure. Growth doesn't count as self-limited where a longer dose of the precursor, or of a co-reactant with Al or Zn, was found to raise the deposit steeply, to several layers. All four functionals put every checked deposition from a halide, a carbonyl or RuO4 too far uphill, by about half of its enthalpy's mean size, so a lack of growth, or etching, may be false even where they agree. This model missed our pass mark against published processes (70% of each outcome right, and temperatures within 50 K, better than guessing their median and 75% in order). So did an earlier version, whose cases guided its changes. It ran at its own doses, on flat faces, and is fitted to no case, but wasn't built blind to any. Growth counted, self-limited or not, at any temperature that the paper tried, unless one foreign solid stayed favoured. The figures are rev-vdW-DF2's. Its new cases are too few for a pass. Of 6 processes that grew the metal, it grew it in 3, but all of those are just old cases with one more dose. In 6 that grew an oxide or a nitride, it grew no metal, but nothing else either. For 7 precursors, its temperatures of decomposition were a mean 219 K from the published ones (42% of the absolute temperature; +162 K with its sign), or 120 K (23%; +40 K) if their carbon can become graphite, against 85 K for guessing their median. Many of the published ones are only upper bounds, and one is disputed. On the old cases, which are no test of the changes, it grew the metal in 19 of the 24 that did (RPBE in 4, and rev-vdW-DF2 in 2 if every adsorbate crowds every other), and wrongly in 3 of the 11 that didn't. It was off by 78 K (16%; +58 K) in 18 lowest reported temperatures of growth, against 47 K for guessing, and by 267 K (50%; +255 K) in 8 of decomposition, or 126 K (24%; +37 K) with graphite, against 86 K. Temperatures outside 50 to 650 °C count as those ends, and without graphite 9 of the 15 precursors didn't decompose below 650 °C. Most of the processes that grew the metal burn the ligands of Ru, Rh or Ir, and none confirms the model's growth from a chloride, or of a silicide or an aluminide. The model also missed our pass mark on published processes for Co, Cu, Ni, Pt, W and four nitrides, with no silicide or aluminide among them. They were listed beforehand, but the model was then changed after runs on closely related cycles, and a few weren't calculated. In rev-vdW-DF2 it grew the metal in 13 of 15 that did (7 if every adsorbate crowds every other, and 4 in RPBE), though two of those were only a Cu precursor's own decomposition. The count stayed at 13 until more of nitrogen's steps were added, which made it 14, but that came after these results had been seen, so the gain is no test. It grew the metal in just 2 of 12 more that had been set aside as poorer tests. It grew a conducting nitride in 2 of 10 that did, and only from 450 °C. Of 28 that gave an oxide, another nitride or nothing, it wrongly grew the conductor in 11 (4 with that crowding), and nothing in 14. With O₂ or O₃ as the only co-reactant, all 12 processes of Co, Cu, Ni and W really gave oxides, but it gave the metal in 7. It was off by a mean 122 K (23% of the absolute temperature; +89 K with its sign) in 11 lowest reported temperatures of growth, most of all on the nitrides, against 79 K for guessing their median. In 11 temperatures of decomposition, many only bounds and none on Cu or Ni, it was off by 264 K (51%; +264 K), or 135 K (26%; +84 K) with graphite, against 66 K. Those figures count as 650 °C the 2 that didn't grow below that, and the 7 that didn't decompose (1 with graphite)."], "members": [{"member": "Ru(0001)", "note": "None up to 923 K in RPBE. Perhaps lower in rev-vdW-DF2, r²SCAN+rVV10 and optB88-vdW. The precursor's carbon has no sink in the model's main runs, so any that stays shuts the face, and limits the growth by assumption. A lack of deposition by the precursor alone, or a window's upper end, is therefore no sign that it's stable. In the other limit, if its carbon can also become graphite with no barrier, which may be too easy, the precursor alone first goes on depositing at 175 °C in rev-vdW-DF2. Only bare C atoms and chains become graphite, so any other fragments can jam the face, and delay that by over 100 K.", "rev-vdW-DF2": 323.0, "r²SCAN+rVV10": 323.0, "optB88-vdW": 323.0}, {"member": "Ru(10-11)", "note": "Perhaps lower in rev-vdW-DF2, r²SCAN+rVV10, optB88-vdW and RPBE. As the precursor lands, a ligand already lets go of much of its hold on the metal, so its binding includes that, and its first barriers aren't those of the whole molecule. Whether a search finds such a form is partly chance, and can make similar precursors' binding differ by over 2 eV. The precursor's carbon has no sink in the model's main runs, so any that stays shuts the face, and limits the growth by assumption. A lack of deposition by the precursor alone, or a window's upper end, is therefore no sign that it's stable. In the other limit, if its carbon can also become graphite with no barrier, which may be too easy, the precursor alone first goes on depositing at 150 °C in rev-vdW-DF2. Only bare C atoms and chains become graphite, so any other fragments can jam the face, and delay that by over 100 K.", "rev-vdW-DF2": 323.0, "r²SCAN+rVV10": 323.0, "optB88-vdW": 323.0, "RPBE": 323.0}, {"member": "Ru(10-15)", "note": "Perhaps lower in rev-vdW-DF2, r²SCAN+rVV10, optB88-vdW and RPBE. In the model all sites are alike, and each fragment and top has the best place that was found, so on this face every site can act as the step's edge, and the terraces have no paths of their own. The precursor's carbon has no sink in the model's main runs, so any that stays shuts the face, and limits the growth by assumption. A lack of deposition by the precursor alone, or a window's upper end, is therefore no sign that it's stable. In the other limit, if its carbon can also become graphite with no barrier, which may be too easy, the precursor alone first goes on depositing at 250 °C in rev-vdW-DF2. Only bare C atoms and chains become graphite, so any other fragments can jam the face, and delay that by over 100 K.", "rev-vdW-DF2": 323.0, "r²SCAN+rVV10": 323.0, "optB88-vdW": 323.0, "RPBE": 323.0}], "agreement": {"margin": 25.0, "all methods but RPBE": {"on_each_member's_sign": {"agree": 3, "disagree": 0}, "on_each_pair's_order": {"agree": 0, "disagree": 0, "too_close_to_tell": 3}}, "all methods": {"on_each_member's_sign": {"agree": 3, "disagree": 0}, "on_each_pair's_order": {"agree": 0, "disagree": 0, "too_close_to_tell": 3}}, "r²SCAN+rVV10 against rev-vdW-DF2": {"on_each_member's_sign": {"agree": 3, "disagree": 0}, "on_each_pair's_order": {"agree": 0, "disagree": 0, "too_close_to_tell": 3}, "mean_difference": 0.0, "mean_absolute_difference_as_percent_of_the_mean_size": 0.0, "mean_absolute_difference_in_changes_between_members_as_percent_of_their_mean_size": null}, "optB88-vdW against rev-vdW-DF2": {"on_each_member's_sign": {"agree": 3, "disagree": 0}, "on_each_pair's_order": {"agree": 0, "disagree": 0, "too_close_to_tell": 3}, "mean_difference": 0.0, "mean_absolute_difference_as_percent_of_the_mean_size": 0.0, "mean_absolute_difference_in_changes_between_members_as_percent_of_their_mean_size": null}, "RPBE against rev-vdW-DF2": {"on_each_member's_sign": {"agree": 2, "disagree": 0}, "on_each_pair's_order": {"agree": 0, "disagree": 0, "too_close_to_tell": 1}, "mean_difference": 0.0, "mean_absolute_difference_as_percent_of_the_mean_size": 0.0, "mean_absolute_difference_in_changes_between_members_as_percent_of_their_mean_size": null}}}, {"quantity": "the lowest temperature at which the precursor by itself goes on depositing if its carbon can also become graphite with no barrier, in K", "methods_and_checks": ["Our own mean-field simulations of thermal ALD on one face of the film, every 25 °C from 50 to 650 °C, with rate constants from plane-wave DFT: rev-vdW-DF2's structures and vibrations, and each functional's single points. Doses are 10 Pa of the precursor for 2 s and 100 Pa of each co-reactant for 10 s. optB88-vdW is close kin to rev-vdW-DF2, and RPBE has no dispersion, which can give a molecule a false barrier to landing. The model has only the film's own surface and buries free carbon only where a quantity says so, so it can miss the decomposition that ends a real window. It assumes that by-products never return, so that an uphill cycle can run, that a dose of Si or B limits itself, and that just one layer of a compound film can react in a cycle, and mixes freely. It also assumes that H and a co-reactant's own species don't crowd the precursor's, though in DFT's layers they do. Many windows rest on that, so a note gives rev-vdW-DF2's value with shared crowding where it differs. Each cycle has its own list of steps, whose choice can change a carbon-bearing precursor's growth hundreds of times, and decide whether there is any. A full layer can jam, since a step's products need their whole size in it, which can give a false lack of growth. Growth can be very sensitive to those sizes: making one residue 7% smaller cut one cycle's a hundredfold, and giving fragments that differ only in H their own sizes, in place of one, moved some onsets by over 200 K, in several functionals alike. Growth counts as the film's where it's near its composition, the precursor doesn't go on depositing with its residues, and no one foreign solid stays favoured, with over one atom a nm² of its foreign elements on the face, through all the doses (in unlimited growth, the precursor's) of the last cycle, or of most of the last ones where they swing. One usually is after some dose, so a real film may be impure. Growth doesn't count as self-limited where a longer dose of the precursor, or of a co-reactant with Al or Zn, was found to raise the deposit steeply, to several layers. All four functionals put every checked deposition from a halide, a carbonyl or RuO4 too far uphill, by about half of its enthalpy's mean size, so a lack of growth, or etching, may be false even where they agree. This model missed our pass mark against published processes (70% of each outcome right, and temperatures within 50 K, better than guessing their median and 75% in order). So did an earlier version, whose cases guided its changes. It ran at its own doses, on flat faces, and is fitted to no case, but wasn't built blind to any. Growth counted, self-limited or not, at any temperature that the paper tried, unless one foreign solid stayed favoured. The figures are rev-vdW-DF2's. Its new cases are too few for a pass. Of 6 processes that grew the metal, it grew it in 3, but all of those are just old cases with one more dose. In 6 that grew an oxide or a nitride, it grew no metal, but nothing else either. For 7 precursors, its temperatures of decomposition were a mean 219 K from the published ones (42% of the absolute temperature; +162 K with its sign), or 120 K (23%; +40 K) if their carbon can become graphite, against 85 K for guessing their median. Many of the published ones are only upper bounds, and one is disputed. On the old cases, which are no test of the changes, it grew the metal in 19 of the 24 that did (RPBE in 4, and rev-vdW-DF2 in 2 if every adsorbate crowds every other), and wrongly in 3 of the 11 that didn't. It was off by 78 K (16%; +58 K) in 18 lowest reported temperatures of growth, against 47 K for guessing, and by 267 K (50%; +255 K) in 8 of decomposition, or 126 K (24%; +37 K) with graphite, against 86 K. Temperatures outside 50 to 650 °C count as those ends, and without graphite 9 of the 15 precursors didn't decompose below 650 °C. Most of the processes that grew the metal burn the ligands of Ru, Rh or Ir, and none confirms the model's growth from a chloride, or of a silicide or an aluminide. The model also missed our pass mark on published processes for Co, Cu, Ni, Pt, W and four nitrides, with no silicide or aluminide among them. They were listed beforehand, but the model was then changed after runs on closely related cycles, and a few weren't calculated. In rev-vdW-DF2 it grew the metal in 13 of 15 that did (7 if every adsorbate crowds every other, and 4 in RPBE), though two of those were only a Cu precursor's own decomposition. The count stayed at 13 until more of nitrogen's steps were added, which made it 14, but that came after these results had been seen, so the gain is no test. It grew the metal in just 2 of 12 more that had been set aside as poorer tests. It grew a conducting nitride in 2 of 10 that did, and only from 450 °C. Of 28 that gave an oxide, another nitride or nothing, it wrongly grew the conductor in 11 (4 with that crowding), and nothing in 14. With O₂ or O₃ as the only co-reactant, all 12 processes of Co, Cu, Ni and W really gave oxides, but it gave the metal in 7. It was off by a mean 122 K (23% of the absolute temperature; +89 K with its sign) in 11 lowest reported temperatures of growth, most of all on the nitrides, against 79 K for guessing their median. In 11 temperatures of decomposition, many only bounds and none on Cu or Ni, it was off by 264 K (51%; +264 K), or 135 K (26%; +84 K) with graphite, against 66 K. Those figures count as 650 °C the 2 that didn't grow below that, and the 7 that didn't decompose (1 with graphite)."], "members": [{"member": "Ru(0001)", "note": "No temperature can be given in RPBE. The precursor's carbon has no sink in the model's main runs, so any that stays shuts the face, and limits the growth by assumption. A lack of deposition by the precursor alone, or a window's upper end, is therefore no sign that it's stable. In the other limit, if its carbon can also become graphite with no barrier, which may be too easy, the precursor alone first goes on depositing at 175 °C in rev-vdW-DF2. Only bare C atoms and chains become graphite, so any other fragments can jam the face, and delay that by over 100 K.", "rev-vdW-DF2": 448.0, "r²SCAN+rVV10": 473.0, "optB88-vdW": 423.0}, {"member": "Ru(10-11)", "note": "No temperature can be given in RPBE. With shared crowding, 398 K. As the precursor lands, a ligand already lets go of much of its hold on the metal, so its binding includes that, and its first barriers aren't those of the whole molecule. Whether a search finds such a form is partly chance, and can make similar precursors' binding differ by over 2 eV. The precursor's carbon has no sink in the model's main runs, so any that stays shuts the face, and limits the growth by assumption. A lack of deposition by the precursor alone, or a window's upper end, is therefore no sign that it's stable. In the other limit, if its carbon can also become graphite with no barrier, which may be too easy, the precursor alone first goes on depositing at 150 °C in rev-vdW-DF2. Only bare C atoms and chains become graphite, so any other fragments can jam the face, and delay that by over 100 K.", "rev-vdW-DF2": 423.0, "r²SCAN+rVV10": 448.0, "optB88-vdW": 423.0}, {"member": "Ru(10-15)", "note": "No temperature can be given in RPBE. With shared crowding, 548 K. In the model all sites are alike, and each fragment and top has the best place that was found, so on this face every site can act as the step's edge, and the terraces have no paths of their own. The precursor's carbon has no sink in the model's main runs, so any that stays shuts the face, and limits the growth by assumption. A lack of deposition by the precursor alone, or a window's upper end, is therefore no sign that it's stable. In the other limit, if its carbon can also become graphite with no barrier, which may be too easy, the precursor alone first goes on depositing at 250 °C in rev-vdW-DF2. Only bare C atoms and chains become graphite, so any other fragments can jam the face, and delay that by over 100 K.", "rev-vdW-DF2": 523.0, "r²SCAN+rVV10": 548.0, "optB88-vdW": 523.0}], "agreement": {"margin": 25.0, "all methods": {"on_each_member's_sign": {"agree": 3, "disagree": 0}, "on_each_pair's_order": {"agree": 2, "disagree": 0, "too_close_to_tell": 1}}, "r²SCAN+rVV10 against rev-vdW-DF2": {"on_each_member's_sign": {"agree": 3, "disagree": 0}, "on_each_pair's_order": {"agree": 2, "disagree": 0, "too_close_to_tell": 1}, "mean_difference": 25.0, "mean_absolute_difference_as_percent_of_the_mean_size": 5.4, "mean_absolute_difference_in_changes_between_members_as_percent_of_their_mean_size": 0.0}, "optB88-vdW against rev-vdW-DF2": {"on_each_member's_sign": {"agree": 3, "disagree": 0}, "on_each_pair's_order": {"agree": 2, "disagree": 0, "too_close_to_tell": 1}, "mean_difference": -8.33, "mean_absolute_difference_as_percent_of_the_mean_size": 1.8, "mean_absolute_difference_in_changes_between_members_as_percent_of_their_mean_size": 25.0}}}, {"quantity": "the width of the film's window of self-limited growth up to 400 °C, in K (25 for each temperature in it)", "methods_and_checks": ["Our own mean-field simulations of thermal ALD on one face of the film, every 25 °C from 50 to 650 °C, with rate constants from plane-wave DFT: rev-vdW-DF2's structures and vibrations, and each functional's single points. Doses are 10 Pa of the precursor for 2 s and 100 Pa of each co-reactant for 10 s. optB88-vdW is close kin to rev-vdW-DF2, and RPBE has no dispersion, which can give a molecule a false barrier to landing. The model has only the film's own surface and buries free carbon only where a quantity says so, so it can miss the decomposition that ends a real window. It assumes that by-products never return, so that an uphill cycle can run, that a dose of Si or B limits itself, and that just one layer of a compound film can react in a cycle, and mixes freely. It also assumes that H and a co-reactant's own species don't crowd the precursor's, though in DFT's layers they do. Many windows rest on that, so a note gives rev-vdW-DF2's value with shared crowding where it differs. Each cycle has its own list of steps, whose choice can change a carbon-bearing precursor's growth hundreds of times, and decide whether there is any. A full layer can jam, since a step's products need their whole size in it, which can give a false lack of growth. Growth can be very sensitive to those sizes: making one residue 7% smaller cut one cycle's a hundredfold, and giving fragments that differ only in H their own sizes, in place of one, moved some onsets by over 200 K, in several functionals alike. Growth counts as the film's where it's near its composition, the precursor doesn't go on depositing with its residues, and no one foreign solid stays favoured, with over one atom a nm² of its foreign elements on the face, through all the doses (in unlimited growth, the precursor's) of the last cycle, or of most of the last ones where they swing. One usually is after some dose, so a real film may be impure. Growth doesn't count as self-limited where a longer dose of the precursor, or of a co-reactant with Al or Zn, was found to raise the deposit steeply, to several layers. All four functionals put every checked deposition from a halide, a carbonyl or RuO4 too far uphill, by about half of its enthalpy's mean size, so a lack of growth, or etching, may be false even where they agree. This model missed our pass mark against published processes (70% of each outcome right, and temperatures within 50 K, better than guessing their median and 75% in order). So did an earlier version, whose cases guided its changes. It ran at its own doses, on flat faces, and is fitted to no case, but wasn't built blind to any. Growth counted, self-limited or not, at any temperature that the paper tried, unless one foreign solid stayed favoured. The figures are rev-vdW-DF2's. Its new cases are too few for a pass. Of 6 processes that grew the metal, it grew it in 3, but all of those are just old cases with one more dose. In 6 that grew an oxide or a nitride, it grew no metal, but nothing else either. For 7 precursors, its temperatures of decomposition were a mean 219 K from the published ones (42% of the absolute temperature; +162 K with its sign), or 120 K (23%; +40 K) if their carbon can become graphite, against 85 K for guessing their median. Many of the published ones are only upper bounds, and one is disputed. On the old cases, which are no test of the changes, it grew the metal in 19 of the 24 that did (RPBE in 4, and rev-vdW-DF2 in 2 if every adsorbate crowds every other), and wrongly in 3 of the 11 that didn't. It was off by 78 K (16%; +58 K) in 18 lowest reported temperatures of growth, against 47 K for guessing, and by 267 K (50%; +255 K) in 8 of decomposition, or 126 K (24%; +37 K) with graphite, against 86 K. Temperatures outside 50 to 650 °C count as those ends, and without graphite 9 of the 15 precursors didn't decompose below 650 °C. Most of the processes that grew the metal burn the ligands of Ru, Rh or Ir, and none confirms the model's growth from a chloride, or of a silicide or an aluminide. The model also missed our pass mark on published processes for Co, Cu, Ni, Pt, W and four nitrides, with no silicide or aluminide among them. They were listed beforehand, but the model was then changed after runs on closely related cycles, and a few weren't calculated. In rev-vdW-DF2 it grew the metal in 13 of 15 that did (7 if every adsorbate crowds every other, and 4 in RPBE), though two of those were only a Cu precursor's own decomposition. The count stayed at 13 until more of nitrogen's steps were added, which made it 14, but that came after these results had been seen, so the gain is no test. It grew the metal in just 2 of 12 more that had been set aside as poorer tests. It grew a conducting nitride in 2 of 10 that did, and only from 450 °C. Of 28 that gave an oxide, another nitride or nothing, it wrongly grew the conductor in 11 (4 with that crowding), and nothing in 14. With O₂ or O₃ as the only co-reactant, all 12 processes of Co, Cu, Ni and W really gave oxides, but it gave the metal in 7. It was off by a mean 122 K (23% of the absolute temperature; +89 K with its sign) in 11 lowest reported temperatures of growth, most of all on the nitrides, against 79 K for guessing their median. In 11 temperatures of decomposition, many only bounds and none on Cu or Ni, it was off by 264 K (51%; +264 K), or 135 K (26%; +84 K) with graphite, against 66 K. Those figures count as 650 °C the 2 that didn't grow below that, and the 7 that didn't decompose (1 with graphite)."], "members": [{"member": "Ru(0001)", "note": "With shared crowding, 0 K. The precursor's own deposition leaves 0 K of rev-vdW-DF2's window if its carbon can also become graphite with no barrier. At 350 °C rev-vdW-DF2 favours solid C after Ru(acac)2(CO)2, by 0.90 eV an atom; and RuO2 after H2O, by 0.19 eV an atom. The model keeps such atoms on top, for another dose to remove, so a real film may be less pure, or that solid. The precursor's carbon has no sink in the model's main runs, so any that stays shuts the face, and limits the growth by assumption. A lack of deposition by the precursor alone, or a window's upper end, is therefore no sign that it's stable. In the other limit, if its carbon can also become graphite with no barrier, which may be too easy, the precursor alone first goes on depositing at 175 °C in rev-vdW-DF2. Only bare C atoms and chains become graphite, so any other fragments can jam the face, and delay that by over 100 K.", "rev-vdW-DF2": 150.0, "r²SCAN+rVV10": 125.0, "optB88-vdW": 125.0, "RPBE": 0.0}, {"member": "Ru(10-11)", "note": "With shared crowding, 0 K. The precursor's own deposition leaves 0 K of rev-vdW-DF2's window if its carbon can also become graphite with no barrier. At 325 °C rev-vdW-DF2 favours solid C after Ru(acac)2(CO)2, by 0.63 eV an atom; and RuO2 after H2O, by 0.10 eV an atom. The model keeps such atoms on top, for another dose to remove, so a real film may be less pure, or that solid. As the precursor lands, a ligand already lets go of much of its hold on the metal, so its binding includes that, and its first barriers aren't those of the whole molecule. Whether a search finds such a form is partly chance, and can make similar precursors' binding differ by over 2 eV. The precursor's carbon has no sink in the model's main runs, so any that stays shuts the face, and limits the growth by assumption. A lack of deposition by the precursor alone, or a window's upper end, is therefore no sign that it's stable. In the other limit, if its carbon can also become graphite with no barrier, which may be too easy, the precursor alone first goes on depositing at 150 °C in rev-vdW-DF2. Only bare C atoms and chains become graphite, so any other fragments can jam the face, and delay that by over 100 K.", "rev-vdW-DF2": 175.0, "r²SCAN+rVV10": 150.0, "optB88-vdW": 200.0, "RPBE": 0.0}, {"member": "Ru(10-15)", "note": "With shared crowding, 25 K. The precursor's own deposition leaves 75 K of rev-vdW-DF2's window if its carbon can also become graphite with no barrier. At 300 °C rev-vdW-DF2 favours solid C after Ru(acac)2(CO)2, by 0.56 eV an atom; and RuO2 after H2O, by 0.13 eV an atom. The model keeps such atoms on top, for another dose to remove, so a real film may be less pure, or that solid. In the model all sites are alike, and each fragment and top has the best place that was found, so on this face every site can act as the step's edge, and the terraces have no paths of their own. The precursor's carbon has no sink in the model's main runs, so any that stays shuts the face, and limits the growth by assumption. A lack of deposition by the precursor alone, or a window's upper end, is therefore no sign that it's stable. In the other limit, if its carbon can also become graphite with no barrier, which may be too easy, the precursor alone first goes on depositing at 250 °C in rev-vdW-DF2. Only bare C atoms and chains become graphite, so any other fragments can jam the face, and delay that by over 100 K. At 75 °C in r²SCAN+rVV10 the cycles don't settle, but swing, and their mean is given. Such swings need the model's uniform layer, and may not be real.", "rev-vdW-DF2": 225.0, "r²SCAN+rVV10": 200.0, "optB88-vdW": 200.0, "RPBE": 225.0}], "agreement": {"margin": 25.0, "all methods but RPBE": {"on_each_member's_sign": {"agree": 3, "disagree": 0}, "on_each_pair's_order": {"agree": 1, "disagree": 0, "too_close_to_tell": 2}}, "all methods": {"on_each_member's_sign": {"agree": 1, "disagree": 0, "too_close_to_tell": 2}, "on_each_pair's_order": {"agree": 1, "disagree": 0, "too_close_to_tell": 2}}, "r²SCAN+rVV10 against rev-vdW-DF2": {"on_each_member's_sign": {"agree": 3, "disagree": 0}, "on_each_pair's_order": {"agree": 2, "disagree": 0, "too_close_to_tell": 1}, "mean_difference": -25.0, "mean_absolute_difference_as_percent_of_the_mean_size": 13.6, "mean_absolute_difference_in_changes_between_members_as_percent_of_their_mean_size": 0.0}, "optB88-vdW against rev-vdW-DF2": {"on_each_member's_sign": {"agree": 3, "disagree": 0}, "on_each_pair's_order": {"agree": 1, "disagree": 0, "too_close_to_tell": 2}, "mean_difference": -8.33, "mean_absolute_difference_as_percent_of_the_mean_size": 13.6, "mean_absolute_difference_in_changes_between_members_as_percent_of_their_mean_size": 66.7}, "RPBE against rev-vdW-DF2": {"on_each_member's_sign": {"agree": 1, "disagree": 0, "too_close_to_tell": 2}, "on_each_pair's_order": {"agree": 2, "disagree": 0, "too_close_to_tell": 1}, "mean_difference": -108.0, "mean_absolute_difference_as_percent_of_the_mean_size": 59.1, "mean_absolute_difference_in_changes_between_members_as_percent_of_their_mean_size": 233.3}}}]}